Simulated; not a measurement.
{"series": "Pairs of a vacancy of N with a defect on a site of N in β-Si3N4, at the charge -1", "what_changes": "the partner", "about": "These values are gathered from the members' own records, and the series may have further members that aren't given here. A pair of members is compared in the methods that have both. The methods disagree on it if two put it in opposite orders, each by more than any stated margin, and it's otherwise too close to tell if one is within that margin. Signs are counted likewise. A percentage is null where the mean size is within the margin. Agreement between methods doesn't show that they're right.", "quantities": [{"quantity": "the relaxation volume with the Fermi level tied to the valence band's edge, in Å³", "methods_and_checks": ["Plane-wave PAW DFT, from supercells' stresses, with each method on its own lattice. Against measurements, and as a share of their mean size, HSE06 missed the volumes of 12 dopants in Si, Ge, GaAs and diamond by 20% on average, the pressure shifts of 16 levels in Si, Ge, GaAs and InP by 19%, and the traceless dipoles of 6 defects in Si and diamond by 26%, with every clear sign right. Most of those levels' shifts are largely the band's own. No other host was checked, and so no oxide or nitride."], "members": [{"member": "C on a site of N", "HSE06": 0.6, "DD-r²SCAN": 0.9, "r²SCAN": 1.0}, {"member": "O on a site of N", "HSE06": 0.3, "DD-r²SCAN": 0.3, "r²SCAN": 0.4}], "agreement": {"margin": 0.7, "all methods": {"on_each_member's_sign": {"agree": 0, "disagree": 0, "too_close_to_tell": 2}, "on_each_pair's_order": {"agree": 0, "disagree": 0, "too_close_to_tell": 1}}, "DD-r²SCAN against HSE06": {"on_each_member's_sign": {"agree": 0, "disagree": 0, "too_close_to_tell": 2}, "on_each_pair's_order": {"agree": 0, "disagree": 0, "too_close_to_tell": 1}, "mean_difference": 0.15, "mean_absolute_difference_as_percent_of_the_mean_size": null, "mean_absolute_difference_in_changes_between_members_as_percent_of_their_mean_size": null}, "r²SCAN against HSE06": {"on_each_member's_sign": {"agree": 0, "disagree": 0, "too_close_to_tell": 2}, "on_each_pair's_order": {"agree": 0, "disagree": 0, "too_close_to_tell": 1}, "mean_difference": 0.25, "mean_absolute_difference_as_percent_of_the_mean_size": null, "mean_absolute_difference_in_changes_between_members_as_percent_of_their_mean_size": null}}}]}